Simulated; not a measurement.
{"formula": "Ra2HfSe4", "space_group": "I4/mmm", "property": "orbital make-up of the electronic states", "method": {"name": "r²SCAN+rVV10, with Löwdin's projections of the states", "program": "our DFT code", "known_error": "In our tests on 61 crystals, our DFT code and VASP agreed within 0.05 eV on a centre and 1 point on a share nine times in ten, but another choice of orbitals often changes a share by 10 to 60% of itself, and typically moves a centre by 0.1 eV, or by 0.3 for an early metal's d and 0.7 for a metal's p."}, "notes": ["Our DFT code projects the states on free atoms' orbitals, made orthogonal by Löwdin's method, and our own script averages over energy, so counts and shares are approximate.", "A shell's centre is the mean energy of the middle 80% of its filled states, over all its element's atoms, and its marks are the means around their 10% and 90% points. Its count includes its share of the bonds, so a formally empty shell has one too.", "Energies are from the valence-band top, and states are counted down to −17 eV. A shell may have gaps between its marks, so its centre is a mean and needn't be a level. Weight in a distant band can pull a mark far out, and the centre too.", "The shares of the highest filled and the lowest empty state are means over any states that are degenerate with them. Those within 0.3 eV can differ, since a flatter band nearby can outweigh that state.", "The rest of the states lies in shells that aren't named, such as most elements' outer s, or in no orbital, as between the atoms. Most metals' empty p shells aren't projected on, so their neighbours' counts and shares take in part of that weight.", "The empty d shell of Ra is projected on for the shares, and not for the counts.", "The d shell of Ra is wide enough to take in part of the neighbours' states, so its weight in the filled states can be too high.", "These states are calculated without spin–orbit coupling, which would split Hf 5d and Se 4p.", "The remaining notes are on the crystal's structure and ground state.", "Nearly all the compounds of Ra from which the hull is built are copies of like elements' compounds, so a missing competing phase is likelier than usual.", "With spin–orbit coupling a gap in r²SCAN+rVV10 is usually too narrow, so it needn't be nearer the real one than the gap without."], "caution": "The crystal's structure or ground state is in some doubt; see the notes after the results.", "structure": {"cell": {"a": 5.169, "c": 16.74}, "sites": [["Ra", "4e", 0, 0, 0.3579], ["Hf", "2a", 0, 0, 0], ["Se", "4c", 0, 0.5, 0], ["Se", "4e", 0, 0, 0.1612]], "relaxed_in": "r²SCAN+rVV10", "starting_structure": "a guess, made by putting other elements into another crystal's structure, with its cell estimated from like compounds, by learned potentials and a fit to DFT's volumes"}, "values": {"filled_shells": {"Hf 5d": {"electrons_per_atom": 2.8, "centre_eV": null, "lower_mark_eV": null, "upper_mark_eV": -1.5}, "Se 4p": {"electrons_per_atom": 5.0, "centre_eV": -1.77, "lower_mark_eV": -3.7, "upper_mark_eV": -0.3}}, "shares_within_0.3_eV_of_the_valence_band_top_percent": {"Se 4p": 91, "Ra 6d": 5, "Hf 5d": 1, "the rest": 3}, "shares_within_0.3_eV_of_the_conduction_band_bottom_percent": {"Hf 5d": 84, "Ra 6d": 6, "Se 4p": 6, "the rest": 4}, "shares_of_the_highest_filled_state_percent": {"Se 4p": 95, "Ra 6d": 4, "the rest": 1}, "shares_of_the_lowest_empty_state_percent": {"Hf 5d": 90, "Ra 6d": 7, "the rest": 4}}, "ground_state": {"method": "r²SCAN+rVV10", "program": "our DFT code", "energy_above_hull_meV_per_atom": 0, "magnetic_order": "none"}, "notes_on_the_results": {"notes": ["Part of Hf 5d lies far down, among the s bands, which pull its lower mark down to −11.1 eV, and can pull its centre too, which comes out at −3.48 eV, so neither is given as a value.", "The remaining notes are on the crystal's structure and ground state.", "At its size, the gap in r²SCAN+rVV10 is typically 20 to 40% too narrow, by our tests, and can be under half the real one."]}, "run_times": {"this_property": ["Our DFT code, r²SCAN+rVV10 single point with density of states, 2 runs (7 atoms, 6×6×6 k-mesh, 11×11×11 k-mesh for the density of states): 25 to 37 s each on 16 vCPUs (Intel Xeon).", "Of these, the runs added for the analysis of the shells (methods run: r²SCAN+rVV10) used 9.9 vCPU-minutes.", "Of these, the runs added for the analysis of the band edges (methods run: r²SCAN+rVV10) used 6.7 vCPU-minutes.", "A calculation may also rest on runs that weren't added for it."]}}